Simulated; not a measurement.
{"series": "The slip by 1/6[1 1 -2] on (1 1 1), in the glide set in zinc-blende InP, by normal strain", "what_changes": "the normal strain", "about": "These values are gathered from the members' own records, and the series may have further members that aren't given here. A pair of members is compared in the methods that have both. The methods disagree on it if two put it in opposite orders, each by more than any stated margin, and it's otherwise too close to tell if one is within that margin. Signs are counted likewise. A percentage is null where the mean size is within the margin. Agreement between methods doesn't show that they're right.", "quantities": [{"quantity": "the highest energy on the straight path, in mJ/m²", "methods_and_checks": [{"for": ["−3% of normal strain", "+3% of normal strain"], "about": "r²SCAN relaxed a member in the DFT code, with plane waves and PAW, and any other functional is a single point on that structure, scaled to its own volume but for HSE06 and TASK. The strain lies along the normal, with the plane's lattice held. Every functional's energy is at r²SCAN's constant normal stress, and counts the work done against that, which is most of the strain's effect, so their agreement on it says little. The energy of slip hasn't been checked against measurements. The effect of strain or of carriers hasn't been checked against measurements."}, {"for": ["none"], "about": "r²SCAN relaxed a member in the DFT code, with plane waves and PAW, and any other functional is a single point on that structure, scaled to its own volume but for HSE06 and TASK. The energy of slip hasn't been checked against measurements."}], "members": [{"member": "−3% of normal strain", "r2SCAN": 1224.0, "HSE06": 1229.0, "PBEsol": 1228.0, "LDA": 1291.0}, {"member": "none", "r2SCAN": 1105.0, "HSE06": 1111.0, "PBEsol": 1105.0, "LDA": 1166.0}, {"member": "+3% of normal strain", "r2SCAN": 1008.0, "HSE06": 1014.0, "PBEsol": 1003.0, "LDA": 1063.0}], "agreement": {"margin": 5.0, "all methods": {"on_each_member's_sign": {"agree": 3, "disagree": 0}, "on_each_pair's_order": {"agree": 3, "disagree": 0}}, "HSE06 against r2SCAN": {"on_each_member's_sign": {"agree": 3, "disagree": 0}, "on_each_pair's_order": {"agree": 3, "disagree": 0}, "mean_difference": 5.67, "mean_absolute_difference_as_percent_of_the_mean_size": 0.5, "mean_absolute_difference_in_changes_between_members_as_percent_of_their_mean_size": 0.5}, "PBEsol against r2SCAN": {"on_each_member's_sign": {"agree": 3, "disagree": 0}, "on_each_pair's_order": {"agree": 3, "disagree": 0}, "mean_difference": -0.333, "mean_absolute_difference_as_percent_of_the_mean_size": 0.3, "mean_absolute_difference_in_changes_between_members_as_percent_of_their_mean_size": 4.2}, "LDA against r2SCAN": {"on_each_member's_sign": {"agree": 3, "disagree": 0}, "on_each_pair's_order": {"agree": 3, "disagree": 0}, "mean_difference": 61.0, "mean_absolute_difference_as_percent_of_the_mean_size": 5.5, "mean_absolute_difference_in_changes_between_members_as_percent_of_their_mean_size": 5.6}}}]}